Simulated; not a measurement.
{"formula": "K2RhH2F8", "space_group": "P2_1/c", "property": "Bader charges", "method": {"name": "r²SCAN, with Bader's analysis of the density", "program": "our DFT code", "known_error": "In our tests on over 100 crystals, our DFT code's and VASP's mean charges of an element differed by 0.01 e in the median, and by about 0.3 e at most, in perchlorates, where our DFT code's match a calculation with all the electrons."}, "notes": ["Sites are numbered by element in the order of the structure's list, and are given only where an element's atoms differ by 0.05 e or more.", "A Bader charge is not an oxidation state: in a salt it's usually smaller, and in an alloy it also counts how the atoms share the space.", "Our own script averages the atoms' charges, and gives any maximum of the density on a bond between two like atoms of a non-metal or metalloid to those atoms.", "The remaining notes are on the crystal's structure and ground state.", "r²SCAN can choose the wrong magnetic order, or give one to a crystal that really has none."], "caution": "The crystal's structure or ground state is in some doubt; see the notes after the results.", "values": {"mean_charges_e": {"K": 0.92, "Rh": 2.01, "H": 0.75, "F": -0.67}, "charges_of_unlike_sites_e": {"F1": -0.67, "F2": -0.61, "F3": -0.61, "F4": -0.78}, "mean_basin_volumes_Å3": {"K": 19.2, "Rh": 10.5, "H": 1.0, "F": 16.1}}, "structure": {"cell": {"a": 5.293, "b": 8.042, "c": 8.538, "beta": 92.15}, "sites": [["K", "4e", 0.4232, 0.1851, 0.709], ["Rh", "2a", 0, 0, 0], ["H", "4e", 0.1405, 0.6664, 0.0545], ["F", "4e", 0.0918, 0.2336, 0.9627], ["F", "4e", 0.1766, 0.0057, 0.1977], ["F", "4e", 0.2974, 0.5685, 0.4022], ["F", "4e", 0.303, 0.6108, 0.0631]], "relaxed_in": "r²SCAN", "starting_structure": "a guess, made by putting other elements into another crystal's structure, and relaxing or resizing it with learned potentials"}, "ground_state": {"method": "r²SCAN", "program": "our DFT code", "energy_above_hull_meV_per_atom": 0, "magnetic_order": "ferromagnetic", "kind_of_order_is_decided_in_this_method": false}, "notes_on_the_results": {"notes": ["The remaining notes are on the crystal's structure and ground state.", "The magnetic order is undecided, since the lowest states are too close to rank with confidence.", "The gap depends on the order: in r²SCAN and on the same k-points, another state, with opposed spins and no net moment, has a gap that is 0.07 eV wider.", "Without a U, the gap in r²SCAN of a compound with moments on an open d shell can be several times too narrow.", "The ground state leaves out spin–orbit coupling, which is strong on Rh, and can change or remove the moments, and with them the order and any gap."]}, "run_times": {"this_property": ["Our DFT code, r²SCAN single point with Bader charges (26 atoms, 128 k-points, spin-polarised): 70 s on 16 vCPUs (Intel Xeon)."]}}